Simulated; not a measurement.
{"reaction": "RhCl(CO) + HI → RhHClI(CO)", "what": "Oxidative addition in the gas: the metal inserts into the I–H bond of HI.", "about": "One reaction of two uncharged molecules in the gas. The first is a precursor for atomic layer or chemical vapour deposition, a fragment of one or the product of its earlier exchanges, and the other a co-reactant, etchant, by-product or radical that it may meet. Such reactions run where doses overlap, and are only analogues of those on a surface. The reaction was listed by rule, so the same pair may react faster in another way, and its molecules may never have been made. Each is taken as a monomer, though some, such as BH3 and many of Al's, dimerise. Formulas show which atoms are joined, and no multiple bonds.", "method": {"program": "PySCF 2.15.1, in Gaussian basis sets with density fitting. Elements beyond Kr have scalar-relativistic core potentials, and lighter ones no relativity.", "search": "The learned potential OrbMol-v2 searched each molecule's shapes, conformers and spins. It sought the path from random guesses with the bonds half made, and by drawing the free molecules together, and followed each saddle down on both sides. Isomers of one complex are taken to interconvert freely.", "structures": "The lowest few forms of each molecule and the lowest path's saddles were relaxed in ωB97X-D3(BJ), in def2-TZVP with def2-SVP on C and H. So were that path's intermediates, and the reactants' complex and the deepest one where the potential binds them by over 34 kJ/mol, in one whole spin. That functional also gave the harmonic vibrations (by finite differences), the dipoles, the Mayer bond orders and the Hirshfeld charges, whose free atoms are spherical, spin-restricted Hartree–Fock ones.", "energies": "Single points on those structures in def2-TZVPD, with no counterpoise correction. ωB97M-V is the main method, and each molecule has the spin that is lowest in it. Open shells are unrestricted, and so is a singlet saddle, pair's complex or molecule with a partly filled d shell, where ωB97X-D3(BJ) finds that lower. Those states were tested for stability only in that functional, from which the others start. The d⁰ molecules of Cr, Ru and Os were tested too, unless a doubt says otherwise, but are taken as open shells only where all four functionals prefer that by 8 kJ/mol or more, since exact exchange favours it. Other singlet molecules are restricted and untested. r²SCAN has no exact exchange, and usually puts barriers too low. Spin–orbit coupling is left out, but for the levels of free O, OH and halogen atoms, which are from separate first-order PBE0 runs in our DFT code.", "CCSD(T)": "On restricted Hartree–Fock orbitals with a frozen core, in def2-TZVPP, plus MP2's change on going to def2-QZVPP. It isn't extrapolated to a complete basis. Transition metals' outer s and p shells, and the d shells of Ga to Br and In to I, are correlated in these valence bases with no counterpoise correction, which overbinds their saddles and complexes (by up to 26 kJ/mol, or 39%, in a few tests in MP2).", "thermal_terms": "Ideal gases at 1 bar, of rigid rotors with unscaled harmonic vibrations, each in one conformer. The entropy of modes under about 100 cm⁻¹ is damped by Grimme's formula. All the methods share these terms.", "rates": "Transition-state theory from the free reactants over each saddle, with Eckart's tunnelling. That is in series with their meeting, as hard spheres 5 Å across, and with the products' parting, by detailed balance with such a meeting (or for a single product, with its falling apart at kT/h). They're forward rates, in the limit of high pressure, with any complex in a steady state. An error of 10 kJ/mol changes one eightfold at 300 °C. The shared entropies' error can be tenfold too, and isn't in the spread."}, "known_errors": ["Against measurements on small molecules, ωB97M-V missed three of our five marks. Its reaction enthalpies are off by 7 kJ/mol on average (8%) in 27 cases with no transition metal, which passed, and by 20 (24%) in 14 with one, which missed. Its 16 rates of abstraction are off threefold on average, which passed. Its 12 other rates are off twentyfold, and their changes between like cases by 106%, which missed. The worst are its only two of transition metals: Ti(NMe2)4 with NH3 is ten million times too slow, for no known reason, and Fe(CO)4 with H2, which changes spin, 20,000 times too fast. Its 20 activation energies are off by 7 kJ/mol (42%), which missed. In that order CCSD(T), which lacks that Ti case, is off by 6%, 16%, elevenfold, eightfold and 21%. Four more cases have no calculated rate. Nearly all the rates are of silanes and germanes, and none is of Mo, W, Ru, Rh or Ir, nor of an exchange between centres, a silylation, an addition to an oxo or a transfer of O.", "In 47 random cases with a rate, most of them small, a separate search from other random starts gave one over ten times higher in 1 (2%), by 300,000 times, and over ten times lower in 2.", "DFT refines only the potential's lowest saddle for a stage, unless that fails. "], "molecules": {"RhCl(CO)": {"spin": "triplet", "other_spins_over_it_kJ_mol": {"singlet, as one determinant that mixes spins (⟨S²⟩ is 0.80 in ωB97M-V), so the pure spin's gap can be twice this": {"ωB97M-V": 21.3, "PW6B95-D3(BJ)": 18.3, "PBE0-D3(BJ)": 21.6, "r²SCAN-D4": 25.5}}, "charges_e": ["Rh +0.40"], "dipole_D": 4.34, "symmetry_number": 1}, "HI": {"spin": "singlet", "reacting_bonds": ["I–H 1.61 Å, order 0.99"], "charges_e": ["I -0.06"], "dipole_D": 0.51, "symmetry_number": 1}, "RhHClI(CO)": {"spin": "singlet", "reacting_bonds": ["Rh–I 2.54 Å, order 1.03", "Rh–H 1.49 Å, order 0.90"], "charges_e": ["Rh +0.39"], "dipole_D": 1.26, "symmetry_number": 1}}, "the_parted_bond_in_the_product": "I–H 2.90 Å, order 0.00", "reaction_enthalpy_at_298_K_kJ_mol": {"ωB97M-V": -115.6, "PW6B95-D3(BJ)": -131.2, "PBE0-D3(BJ)": -138.2, "r²SCAN-D4": -173.8, "CCSD(T)": -151.1, "range": "58.2 kJ/mol, 41% of their mean size", "signs": "agree"}, "of_which_zero_point_kJ_mol": 10.8, "reaction_entropy_at_298_K_J_mol_K": -132.2, "ωB97M-V_reaction_free_energy_at_1_bar_kJ_mol": {"100 °C": -66.2, "200 °C": -52.8, "300 °C": -39.4, "400 °C": -26.1}, "paths": [{"whole_spin": "singlet", "tries": 128, "path": "The lowest that one search found. A lower one may exist.", "another_search": "Those tries were in two searches, and the other's path is 0.5 powers of ten slower at 300 °C in ωB97M-V.", "stages": [{"saddle_between": "the reactants' complex and the product, by descents in DFT", "imaginary_mode_cm-1": "660i", "enthalpy_over_the_free_reactants_at_298_K_kJ_mol": {"ωB97M-V": -41.5, "PW6B95-D3(BJ)": -57.4, "PBE0-D3(BJ)": -58.2, "r²SCAN-D4": -77.2, "CCSD(T)": -77.0, "range": "35.7 kJ/mol, 57% of their mean size", "signs": "agree"}, "of_which_zero_point_kJ_mol": 3.3, "entropy_at_298_K_J_mol_K": -127.6, "parting": ["I–H 1.64 Å, order 0.87"], "forming": ["Rh–I 2.65 Å, order 0.60", "Rh–H 2.37 Å, order 0.09"], "charge_on_the_first_reactants_atoms_e": -0.2, "structure_Å": "Rh 0.00 0.00 0.00; C -0.82 -1.57 0.24; O -1.35 -2.57 0.40; Cl -1.43 1.17 1.26; I 1.85 -0.89 -1.67; H 0.40 -0.44 -2.29"}]}, {"whole_spin": "triplet", "tries": 192, "path": "The lowest found. A lower one may exist.", "stages": [{"saddle_between": "the reactants' complex and an intermediate with both the old and the new bonds, by descents in DFT", "imaginary_mode_cm-1": "101i", "enthalpy_over_the_free_reactants_at_298_K_kJ_mol": {"ωB97M-V": -13.2, "PW6B95-D3(BJ)": -20.5, "PBE0-D3(BJ)": -22.8, "r²SCAN-D4": -40.9, "CCSD(T)": -22.6, "range": "27.7 kJ/mol, 115% of their mean size", "signs": "agree"}, "of_which_zero_point_kJ_mol": -0.2, "entropy_at_298_K_J_mol_K": -109.3, "parting": ["I–H 1.67 Å, order 0.78"], "forming": ["Rh–I 2.84 Å, order 0.48", "Rh–H 1.97 Å, order 0.18"], "charge_on_the_first_reactants_atoms_e": -0.1, "spin_on_them": 1.89, "structure_Å": "Rh 0.00 0.00 0.00; C -1.39 1.33 0.26; O -2.19 2.12 0.29; Cl 0.72 -1.56 -1.50; I 2.29 1.64 0.40; H 1.34 1.15 -0.89"}], "lowest_complexes_found": [{"what": "the reactants' complex", "enthalpy_over_the_free_reactants_at_298_K_kJ_mol": {"ωB97M-V": -44.8, "PW6B95-D3(BJ)": -47.7, "PBE0-D3(BJ)": -50.1, "r²SCAN-D4": -56.2, "range": "11.4 kJ/mol, 23% of their mean size", "signs": "agree"}, "entropy_at_298_K_J_mol_K": -109.9, "parting": ["I–H 1.61 Å, order 0.94"], "forming": ["Rh–I 2.79 Å, order 0.44", "Rh–H 3.11 Å, order 0.00"], "charge_on_the_first_reactants_atoms_e": -0.18, "spin_on_them": 1.88}]}], "rates": {"whole_spin": "singlet", "°C": [100, 200, 300, 400], "log10_rate_constant_cm3_per_molecule_and_s": {"ωB97M-V": [-9.6, -9.6, -9.6, -9.8], "PW6B95-D3(BJ)": [-9.6, -9.5, -9.5, -9.5], "PBE0-D3(BJ)": [-9.6, -9.5, -9.5, -9.5], "r²SCAN-D4": [-9.6, -9.5, -9.5, -9.5], "CCSD(T)": [-9.6, -9.5, -9.5, -9.5], "range": [0.0, 0.1, 0.1, 0.3]}, "ωB97M-V_log10_chance_per_collision": [0.0, 0.0, -0.1, -0.3], "ωB97M-V_limited_at_300_°C_by": "the reactants' meeting, so this is only a ceiling, and the need to line up can make the real rate far lower", "ωB97M-V_tunnelling_factor_at_the_highest_saddle": [1.0, 1.0, 1.0, 1.0]}, "doubts": ["A single product has to lose its energy in collisions, so at a reactor's low pressure the rate can be far lower, or the product may fall apart in another way.", "Some of these results are doubtful; see the notes after them."], "notes_on_the_results": {"doubts": ["In DFT the triplet path stops at an intermediate, and the rest of the way wasn't followed, so a higher saddle may have been missed.", "The rate is the singlet path's, which the reactants in their lowest spins can reach only by a change of spin. That crossing wasn't calculated, and can make it far slower.", "The triplet path, which the reactants enter with no crossing, gives a log10 rate constant of -10.7 at 300 °C in ωB97M-V, which is what would remain if they never crossed on the way in.", "Its highest saddle lies below the free reactants in electronic energy, where transition-state theory overstates the rate. No barrier was sought on the way into the complex before it."]}, "run_times": ["search over shapes, conformers and spins, with the learned potential OrbMol-v2, 3 runs (2 to 6 atoms): 7 to 22 s each on 4 vCPUs (Intel Xeon).", "ωB97X-D3(BJ) relaxations and vibrations, and single points in four functionals, in PySCF, 2 runs (4 to 6 atoms): 345 to 5,800 s each on 16 vCPUs (AMD EPYC, Intel Xeon).", "ωB97X-D3(BJ) relaxations and vibrations, and single points in four functionals, in PySCF (2 atoms): 11 s on 4 vCPUs (AMD EPYC).", "search for a reaction's path, with the learned potential OrbMol-v2, 4 runs (6 atoms): 102 to 208 s each on 16 vCPUs (AMD EPYC).", "ωB97X-D3(BJ) single points along a path, and a saddle search from its top, in PySCF (6 atoms): 1,419 s on 8 vCPUs (AMD EPYC).", "CCSD(T) in a triple-zeta basis, and MP2 in that and a quadruple-zeta one, in PySCF, 4 runs (4 to 6 atoms): 470 to 713 s each on 8 vCPUs (AMD EPYC, Intel Xeon).", "ωB97X-D3(BJ) saddle search and vibrations, and single points in four functionals, in PySCF, 2 runs (6 atoms): 595 to 1,197 s each on 8 vCPUs (AMD EPYC, Intel Xeon).", "ωB97X-D3(BJ) relaxation of a complex, its vibrations, and single points in four functionals, in PySCF (6 atoms): 720 s on 8 vCPUs (AMD EPYC).", "CCSD(T) in a triple-zeta basis, and MP2 in that and a quadruple-zeta one, in PySCF (6 atoms): 3,508 s on 16 vCPUs (AMD EPYC).", "CCSD(T) in a triple-zeta basis, and MP2 in that and a quadruple-zeta one, in PySCF (2 atoms): 5 s on 4 vCPUs (AMD EPYC)."]}